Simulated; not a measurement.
{"property": "local vibrational modes of a defect", "host": "bixbyite Y₂O₃", "formula": "Y2O3", "defect": "Zr on a site of Y paired with an interstitial H", "symbol": "Zr_Y–H_i", "charge": "0", "space_group_of_the_host": "Ia-3", "series": ["Local modes of an interstitial H paired with another defect, in bixbyite Y₂O₃", "Local modes of Zr_Y–H_i in bixbyite Y₂O₃, by charge", "Local modes of Zr_Y–H_i(0) across hosts"], "method": "Every value is calculated by DFT, and not measured, in the plane-wave PAW program VASP 6.6.1, and is in the meta-GGA r²SCAN unless it's under another method's name. The cell has 80 sites, on the lattice of r²SCAN in our DFT code, with one mean-value k-point, a cutoff of 500 eV and the PAW files H_GW, O_GW_new, Y_sv and Zr_sv_GW. Each run began with a rough one in PBEsol. The form and spin that it starts from were the lowest at this charge in HSE06, in a search of many sites, shapes and spins in our DFT code, on an earlier build, in which this charge is stable for some Fermi levels. That leaves out states whose carrier spreads into the host's bands. Such a search misses a lower form in about 4% of cases. r²SCAN relaxed that start, and moved the light atom (H#1) by ±0.02 Å along three axes. The other force constants began as the perfect supercell's in r²SCAN, with guessed springs for new bonds. Those that a local mode needs were then calculated, by further moves along it, until at least 95% of it lay along calculated moves. That analysis is by our own code. To compare methods, the screened hybrid HSE06 and the GGAs PBEsol and RPBE were each set to relax the defect in that cell, and to move it there along the highest of those modes, up to three (only the highest of a degenerate set), allowing for a small change in their shape. All keep that one lattice. Each method's own would change its values. There is no dispersion term, spin–orbit coupling, temperature or zero-point expansion of the lattice.", "lab_check": "For modes of H, r²SCAN passed a check against 43 measured lines, mostly stretches, in Si, Ge, III–V and II–VI compounds and oxides. Taking the anharmonic fundamental where one is given, it was 3.3% off on average and 12% at worst, and its changes between defects in one host were 15% off, with the right sign in all 61 that were over 3%. Ten of those stretches have only a harmonic value, which was 5% too high on average. With the same anharmonic shifts, HSE06 was about 4% off (mostly too high), PBEsol 6% (mostly too low) and RPBE 3%. Over both H and heavier atoms, 45 isotope shifts were 4.6% off. Most of the measured lines were read in abstracts, reviews and tables, and no mode in a gap of the host's bands was among them.", "known_error": "In 95 defects in oxides, nitrides and other crystals with wide gaps, a cell of about twice this size changed local modes by 0.5% on average and 2.6% at most, but for one that relaxed otherwise. A 2×2×2 k-mesh changed those of about 120 defects by 0.2% on average and 3% at most. Harder PAW files at 950 eV changed 115 defects' modes by 0.5% on average and 7% at most. Moving every atom changed three defects' by at most 0.2%. A mode near a band's edge can count as local in one cell and not in another, and one can be missed if it's weakly localised, above all in a gap, or if it lies mostly on a displaced neighbour. Under 1,000 cm⁻¹ HSE06's values, which come from its forces, are now and then rough. ", "definitions": "A local mode here lies outside the perfect crystal's phonon bands (over 1% above their top, or in a gap and 2.5% clear of them), and has at least 30% of its kinetic energy on the light atoms and their neighbours. The defect's other atoms may have modes of their own, which are given apart, and only where they were calculated and lie over 2% above the bands. The point group is that of the atoms within about 3 Å of the defect, to 0.05 Å. Modes that it makes degenerate are given as one, at their mean, since the cell's shape and its k-points can split them, and can lower the point group too. Wavenumbers are harmonic unless they're called anharmonic, and are for each element's commonest isotope. Whether a mode shows in infrared absorption or Raman scattering isn't calculated. A light atom's force constants and own wavenumbers are with every other atom held, along its three principal axes, and aren't lines of a spectrum. Its quartiles are those of the wavenumbers among which its kinetic energy along that axis is shared once all atoms move. Inside the host's bands these are rough, since they rest mostly on the perfect crystal's force constants, and are no sharp lines. A small v is a vacancy.", "structure_in_r²SCAN": {"shape": "One H lies between the sites, with 4 Y at 2.29 to 2.35 Å and 6 O at 2.53 to 2.65 Å. One Zr lies on a 6-fold site of Y, with 6 O at 2.07 to 2.15 Å. Those two atoms are 4.35 Å apart.", "point_group": "C1", "atoms_Å": {"H#1": "0.000 0.000 0.000", "Y#2": "-1.129 -1.451 1.358", "Y#3": "1.385 -1.074 -1.482", "Y#4": "-1.481 1.407 -1.119", "Y#5": "1.339 1.379 1.353", "O#6": "0.064 0.505 -2.477", "O#7": "-2.481 0.095 0.479", "O#8": "0.583 -2.507 0.119", "O#9": "2.587 -0.003 0.060", "O#10": "-0.076 0.062 2.596", "O#11": "0.060 2.652 -0.059", "Zr#12": "1.453 -3.827 1.462"}, "largest_force_left_eV/Å": 0.007}, "electrons_in_r²SCAN": {"net_spin_μB": 0, "least_gap_within_one_spin_at_the_k_point_eV": 4.25, "energies_of_other_net_spins_above_it_unrelaxed_eV": {"2 μB": 4.52}}, "top_of_the_host's_phonon_bands_in_r²SCAN": "619 cm⁻¹, from the force constants of a perfect cell of 160 sites. Those lack the long-range field of the longest longitudinal optical waves, which may lie higher, or in a gap. Without that field a gap among the optical bands can also close, and a mode in it then isn't listed.", "local_modes": [{"r²SCAN_wavenumber_cm⁻¹": 1169, "degeneracy": 1, "lies": "89% above the host's phonon bands", "shares_of_its_kinetic_energy": {"H#1": 0.98}, "moves_for_a_longest_of_1": {"H#1": "0.63 0.15 -0.76"}, "changes_of_bonds_with_those_moves": {"H#1–Y#2": 0.86, "H#1–Y#3": -0.8, "H#1–O#6": -0.81, "H#1–O#7": 0.77, "H#1–O#9": -0.62, "H#1–O#10": 0.79, "H#1–O#11": -0.19}, "direction_of_H#1's_move": "10° from a ⟨110⟩ direction", "isotopes_in_r²SCAN": [{"change": "D in place of H at H#1", "wavenumber_cm⁻¹": 838, "shift_cm⁻¹": -331.4, "ratio_of_H's_to_D's": 1.396}], "by_method_cm⁻¹": {"r²SCAN": 1169, "HSE06": 1167, "PBEsol": 1114, "RPBE": 1141}, "methods'_range_as_%_of_their_mean": 4.8}, {"r²SCAN_wavenumber_cm⁻¹": 1110, "degeneracy": 1, "lies": "79% above the host's phonon bands", "shares_of_its_kinetic_energy": {"H#1": 0.97}, "moves_for_a_longest_of_1": {"H#1": "0.57 -0.76 0.32"}, "changes_of_bonds_with_those_moves": {"H#1–Y#2": -0.39, "H#1–Y#3": -0.49, "H#1–Y#4": 0.97, "H#1–O#6": 0.46, "H#1–O#7": 0.54, "H#1–O#8": -0.9, "H#1–O#9": -0.59, "H#1–O#10": -0.29, "H#1–O#11": 0.77}, "direction_of_H#1's_move": "18° from a ⟨111⟩ direction", "isotopes_in_r²SCAN": [{"change": "D in place of H at H#1", "wavenumber_cm⁻¹": 798, "shift_cm⁻¹": -311.3, "ratio_of_H's_to_D's": 1.39}], "by_method_cm⁻¹": {"r²SCAN": 1110, "HSE06": 1109, "PBEsol": 1058, "RPBE": 1082}, "methods'_range_as_%_of_their_mean": 4.8}, {"r²SCAN_wavenumber_cm⁻¹": 939, "degeneracy": 1, "lies": "52% above the host's phonon bands", "shares_of_its_kinetic_energy": {"H#1": 0.93}, "moves_for_a_longest_of_1": {"H#1": "-0.53 -0.63 -0.56"}, "changes_of_bonds_with_those_moves": {"H#1–Y#2": -0.33, "H#1–Y#3": -0.34, "H#1–Y#4": -0.23, "H#1–Y#5": 1.0, "H#1–O#6": -0.43, "H#1–O#7": -0.41, "H#1–O#8": -0.49, "H#1–O#9": 0.56, "H#1–O#10": 0.59, "H#1–O#11": 0.66}, "direction_of_H#1's_move": "4° from a ⟨111⟩ direction", "isotopes_in_r²SCAN": [{"change": "D in place of H at H#1", "wavenumber_cm⁻¹": 694, "shift_cm⁻¹": -245.0, "ratio_of_H's_to_D's": 1.353}], "by_method_cm⁻¹": {"r²SCAN": 939, "HSE06": 945, "PBEsol": 917, "RPBE": 928}, "methods'_range_as_%_of_their_mean": 3.0}], "light_atoms_in_r²SCAN": [{"atom": "H#1", "neighbours_Å": {"Y#2": 2.286, "Y#3": 2.295, "Y#4": 2.329, "Y#5": 2.351, "O#6": 2.528, "O#7": 2.529, "O#8": 2.577, "O#9": 2.588, "O#10": 2.598, "O#11": 2.653}, "principal_axes": [{"axis": "0.63 0.15 -0.76", "force_constant_eV/Å²": 4.97, "own_wavenumber_cm⁻¹": 1158, "quartiles_cm⁻¹": [1170, 1170, 1170]}, {"axis": "0.57 -0.76 0.32", "force_constant_eV/Å²": 4.46, "own_wavenumber_cm⁻¹": 1097, "quartiles_cm⁻¹": [1110, 1110, 1110]}, {"axis": "0.53 0.63 0.56", "force_constant_eV/Å²": 3.1, "own_wavenumber_cm⁻¹": 914, "quartiles_cm⁻¹": [940, 940, 940]}], "harmonic_zero_point_energy_saved_by_D_meV": 57}], "bonds_by_method_Å": {"mean from H#1 to Y#2, Y#3, Y#4 and Y#5": {"r²SCAN": 2.315, "HSE06": 2.316, "PBEsol": 2.316, "RPBE": 2.312}}, "host_crystal": {"primitive_cell_Å": ["5.3045 5.3045 5.3045", "5.3045 -5.3045 -5.3045", "-5.3045 5.3045 -5.3045"], "supercell_matrices": {"80 sites": [[1, 0, 1], [0, 1, 1], [-1, -1, 0]]}}, "run_times": ["r²SCAN relaxation, force constants and local modes, in VASP, in the small cell (81 atoms): 2,505 s on 16 vCPUs (Intel Xeon).", "HSE06 relaxation and displacements, in VASP, in the small cell (81 atoms): 3,991 s on 32 vCPUs (AMD EPYC).", "PBEsol relaxation and displacements, in VASP, in the small cell (81 atoms): 565 s on 16 vCPUs (AMD EPYC).", "RPBE relaxation and displacements, in VASP, in the small cell (81 atoms): 533 s on 16 vCPUs (Intel Xeon).", "r²SCAN single point at another spin, in VASP, in the small cell (81 atoms): 276 s on 16 vCPUs (Intel Xeon)."]}